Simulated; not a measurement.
{"formula": "GaCr5S8", "space_group": "Cm", "property": "Bader charges", "method": {"name": "r²SCAN, with Bader's analysis of the density", "program": "our DFT code", "known_error": "In our tests on over 100 crystals, our DFT code's and VASP's mean charges of an element differed by 0.01 e in the median, and by about 0.3 e at most, in perchlorates, where our DFT code's match a calculation with all the electrons."}, "notes": ["Sites are numbered by element in the order of the structure's list, and are given only where an element's atoms differ by 0.05 e or more.", "A Bader charge is not an oxidation state: in a salt it's usually smaller, and in an alloy it also counts how the atoms share the space.", "Our own script averages the atoms' charges, and gives any maximum of the density on a bond between two like atoms of a non-metal or metalloid to those atoms.", "The remaining notes are on the crystal's structure and ground state.", "r²SCAN can choose the wrong magnetic order, or give one to a crystal that really has none."], "caution": "The crystal's structure or ground state is in some doubt; see the notes after the results.", "values": {"mean_charges_e": {"Ga": 0.7, "Cr": 1.39, "S": -0.96}, "charges_of_unlike_sites_e": {"S1": -0.95, "S2": -1.06, "S3": -0.85, "S4": -0.89, "S5": -0.96, "S6": -0.95, "S7": -1.03, "S8": -0.96}, "mean_basin_volumes_Å3": {"Ga": 24.6, "Cr": 9.5, "S": 23.0}}, "structure": {"cell": {"a": 17.942, "b": 3.461, "c": 8.553, "beta": 105.23}, "sites": [["Ga", "2a", 0, 0, 0], ["Cr", "2a", 0.1194, 0, 0.4373], ["Cr", "2a", 0.1629, 0, 0.793], ["Cr", "2a", 0.455, 0, 0.4566], ["Cr", "2a", 0.7523, 0, 0.12], ["Cr", "2a", 0.8043, 0, 0.4829], ["S", "2a", 0.0339, 0, 0.6059], ["S", "2a", 0.2219, 0, 0.3024], ["S", "2a", 0.2874, 0, 0.9673], ["S", "2a", 0.3752, 0, 0.6387], ["S", "2a", 0.5442, 0, 0.2832], ["S", "2a", 0.6254, 0, 0.947], ["S", "2a", 0.6985, 0, 0.6174], ["S", "2a", 0.8823, 0, 0.2986]], "relaxed_in": "r²SCAN", "starting_structure": "a guess, made by putting other elements into another crystal's structure, and relaxing or resizing it with learned potentials"}, "ground_state": {"method": "r²SCAN", "program": "our DFT code", "energy_above_hull_meV_per_atom": 65, "magnetic_order": "ferrimagnetic"}, "notes_on_the_results": {"notes": ["The remaining notes are on the crystal's structure and ground state.", "The crystal's relaxation moved far from the starting structure.", "The crystal's relaxation began in space group C2/m with 14 atoms in the primitive cell, and didn't keep that symmetry.", "The crystal lies 65 meV per atom above another structure of this formula, one built by analogy with a form of CuGaCr₄S₈, in space group F-43m.", "Without a U, the gap in r²SCAN of a compound with moments on an open d shell can be several times too narrow."]}, "run_times": {"this_property": ["Our DFT code, r²SCAN single point with Bader charges (14 atoms, 192 k-points, spin-polarised): 49 s on 16 vCPUs (AMD EPYC)."]}}